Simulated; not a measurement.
{"property": "nucleation of a metal on a surface: a small cluster, flat against heaped", "metal": "Co", "atoms": 4, "substrate": "bare β-Si₃N₄(0001)", "series": ["Co clusters on bare β-Si₃N₄(0001), by the number of atoms", "Clusters of 4 atoms on bare β-Si₃N₄(0001), by the metal", "Clusters of 4 Co atoms, by the substrate"], "slab": "The slab was cut from the bulk crystal, with five atomic planes. Its lowest layers are held at the bulk's places, and their cut bonds are capped with H. Its top was annealed with the learned potential PET-MAD-S 1.6, and r²SCAN+rVV10 then chose among several forms. Its cell has 123 atoms. This is the cleaved face, whose threefold Si and twofold N atoms have states in the gap. The crystal's own narrow channels run straight through the slab, to its held back. So a structure in which the slab's atoms have moved far can count some of that gain as binding.", "method": "Plane-wave PAW DFT, with a dipole correction, a 2×2 k-mesh and 0.03 eV of Gaussian smearing, from which the energies are extrapolated to none. r²SCAN+rVV10 (cutoff 510 eV) chose the structures. PBEsol (510 eV) and rev-vdW-DF2 (510 eV) relaxed those again wherever they give a value, with no wider search. All are on r²SCAN+rVV10's lattice. HSE06+D3(BJ) (510 eV) gives single points on r²SCAN+rVV10's structures. In the DFT code each final energy had a search for lower electronic states with collinear spins, which doesn't try every magnetic order. There is no spin–orbit, zero-point or thermal term, and no vibrations were calculated. The free atom is in each method's lowest state, which needn't be the real atom's.", "search": "The learned potentials PET-MAD-S v1.6.0 and PET-OMat-S v1.0.0 (with D3) and a third one relaxed 450 random, grown and altered starts, and any that split or came within 4.3 Å of its periodic image was dropped. r²SCAN+rVV10 at 450 eV on a 1×1 k-mesh shifted off Γ began to relax 17 of their low structures, and went on with 5, of which 3 had the full settings. A potential also chose some of the relaxations' steps, but every structure here ends on DFT's own forces (at most 0.06 eV/Å, or 0.08 in the other relaxed methods).", "definitions": "A cluster is heaped if an atom sits on top of others, or stands over 1.2 Å above one and clearly further from the slab, so an upright one counts. Any other is called flat, and can be tilted, puckered or even three-dimensional. Either may be a saddle. One under which a bond of the slab has parted counts apart, as reacted. Reactions, alloying and defects weren't searched for. But for their difference, the energies are of the lower of flat and heaped, and a positive binding is a gain.", "known_errors": "This method missed our own marks against measurements. In r²SCAN+rVV10, dimers' binding on metals had a median error of 47% (0.09 eV; always guessing the measured median gives 34%), too strong in 6 of 14, with the right sign in 10 of 11 changes over 0.1 eV. Lone atoms' binding, nearly all on metals, had a median error of 26% (0.53 eV; always guessing the measured median gives 15%), too strong in 21 of 26, with the right sign in 48 of 62 changes over 0.1 eV. Whether the flat cluster of six is the lower gave the observed wetting in 50 of 59 pairs, and wrongly said 'wets' in 9 and 'does not wet' in 0, while guessing that metals alone are wetted gets 50. No nitride, silica or passivated face was among these. A search of twice the effort from another seed, on 25 random pairs of this sort, ended over 0.1 eV lower for 8 of 129 structures and as much higher for 1 (by at most 1.2 eV, or 11% of that one's binding against free atoms). It found 6 forms that the first hadn't, and missed 3. With a denser mesh (and a metal one layer thicker) or a wider sheet, the binding per atom of 12 clusters of four against free atoms moved by at most 0.09 eV (2%). Heaped less flat moved by at most 0.11 eV (10% of its mean size), but for one case whose new search missed the lowest heap, by 2.0 eV.", "doubts": ["Some of these results are doubtful; see the notes after them."], "note": "Its heaped form reaches 1.4 Å deeper than the flat one, into the surface or a hollow of it, and so isn't a mound on top.", "energies_eV": {"heaped less flat, for the whole cluster (positive if flat is lower)": {"r²SCAN+rVV10": 0.32, "PBEsol": 0.35, "rev-vdW-DF2": 0.39, "HSE06+D3(BJ)": 0.16}, "binding per atom, against lone adatoms": {"r²SCAN+rVV10": -0.03, "PBEsol": 0.07, "rev-vdW-DF2": 0.08, "HSE06+D3(BJ)": -0.09}, "binding of the last atom, against a lone adatom": {"r²SCAN+rVV10": 0.03, "PBEsol": -0.04, "rev-vdW-DF2": -0.08}, "energy per atom over the bulk metal": {"r²SCAN+rVV10": 0.33, "PBEsol": 0.63, "rev-vdW-DF2": 0.56}, "binding per atom, against free atoms": {"r²SCAN+rVV10": 4.56, "PBEsol": 5.19, "rev-vdW-DF2": 4.61, "HSE06+D3(BJ)": 3.91}, "binding against two clusters, of 2 and 2 atoms": {"r²SCAN+rVV10": 0.68, "PBEsol": 0.31, "rev-vdW-DF2": 0.26, "HSE06+D3(BJ)": 0.73}}, "agreement_on_the_sign": {"heaped less flat, for the whole cluster (positive if flat is lower)": "all 4 methods agree", "binding per atom, against lone adatoms": "the methods disagree"}, "structures_in_r²SCAN+rVV10": {"surface_cell_ang": [[13.16, 0.0], [-6.58, 11.4]], "flat": {"shape": "planar", "raised_atoms": 0, "distances_between_neighbours_ang": [2.32, 2.34, 2.35, 2.55], "each_atom's_nearest_in_the_slab_ang": ["N 1.89", "N 1.94", "N 1.89", "N 2.03, N 2.14, N 2.19"], "heights_over_the_clean_slab's_highest_atom_but_H_ang": [1.03, 1.01, 1.03, 0.4], "largest_move_of_a_slab_atom_but_H_ang": 0.44, "bader_charge_e": 1.79, "atoms'_Hirshfeld_moments_muB": [2.3, 2.1, 2.4, 2.3], "moment_of_the_cell_muB": 10.0, "highest_filled_and_lowest_empty_level_on_the_mesh_from_the_vacuum_eV": [-5.02, -4.18], "binding_within_the_cluster_lifted_off_and_frozen_eV": 6.01, "binding_of_that_frozen_cluster_to_the_slab_eV": 12.25, "distance_to_its_periodic_image_ang": 8.7, "atoms_from_its_middle_ang": ["Co -0.06 -1.96 0.16", "Co -0.13 0.38 0.15", "Co 1.92 -0.70 0.16", "Co -1.73 2.28 -0.47"], "nearest_slab_atoms_ang": ["N -1.41 -2.16 -1.15", "N 2.82 -1.73 -1.15", "N 0.24 1.78 -1.14", "N -3.66 2.10 -1.07", "N -1.63 3.09 -2.50", "Si -1.89 -0.53 -1.04", "Si 1.67 -2.98 -1.03", "Si 1.94 1.36 -1.00", "Si -0.59 1.68 -2.63", "Si -3.37 2.94 -2.55", "N -1.61 0.28 -2.61", "Si -0.93 -2.99 -2.55", "Si 3.29 -0.89 -2.55", "N 2.52 0.69 -2.55", "N 0.80 -3.15 -2.57", "N -1.42 5.47 -1.10", "Si -0.90 4.70 -2.50", "Si -4.53 0.72 -1.31"]}, "heaped": {"shape": "three-dimensional", "raised_atoms": 3, "distances_between_neighbours_ang": [2.34, 2.36, 2.48, 2.51, 2.54, 2.65], "each_atom's_nearest_in_the_slab_ang": ["N 2.29, N 2.32, N 2.32, N 2.46, N 2.50, Si 2.61", "N 1.91", "N 1.92", "N 1.90"], "heights_over_the_clean_slab's_highest_atom_but_H_ang": [-1.04, 1.14, 1.1, 1.1], "largest_move_of_a_slab_atom_but_H_ang": 0.5, "bader_charge_e": 1.89, "atoms'_Hirshfeld_moments_muB": [2.2, 2.3, 2.3, 2.3], "moment_of_the_cell_muB": 10.0, "highest_filled_and_lowest_empty_level_on_the_mesh_from_the_vacuum_eV": [-5.21, -4.17], "binding_within_the_cluster_lifted_off_and_frozen_eV": 6.82, "binding_of_that_frozen_cluster_to_the_slab_eV": 11.12, "distance_to_its_periodic_image_ang": 11.0, "atoms_from_its_middle_ang": ["Co -0.11 0.03 -1.62", "Co -0.76 1.16 0.57", "Co -0.57 -1.19 0.52", "Co 1.44 0.00 0.53"], "nearest_slab_atoms_ang": ["N 2.23 -1.01 -0.87", "N -0.20 2.24 -0.91", "N -1.83 -1.31 -0.91", "N -2.12 0.98 -2.28", "Si -2.54 0.24 -0.66", "Si 1.13 -2.30 -0.69", "Si 1.48 2.03 -0.68", "N 0.24 -2.32 -2.27", "N 1.93 1.31 -2.28", "Si -1.18 2.46 -2.28", "Si -1.52 -2.28 -2.28", "Si 2.77 -0.23 -2.27", "N -1.95 -1.41 -3.74", "N -0.20 2.39 -3.74", "Si -2.64 0.18 -3.73", "N 2.22 -1.03 -3.74"]}}, "states_in_HSE06+D3(BJ)": {"flat": {"moment_of_the_cell_muB": 10.0, "highest_filled_and_lowest_empty_level_on_the_mesh_from_the_vacuum_eV": [-5.28, -3.23]}, "heaped": {"moment_of_the_cell_muB": 10.0, "highest_filled_and_lowest_empty_level_on_the_mesh_from_the_vacuum_eV": [-5.68, -3.16]}, "clean slab": {"band_edges_from_the_vacuum_on_a_3x3_mesh_through_Gamma_eV": [-6.75, -3.02]}, "D3's_part_of_heaped_less_flat_which_can_jump_with_coordination_eV": -0.08}, "lone_adatom": {"binding_against_the_free_atom_eV": {"r²SCAN+rVV10": 4.59, "PBEsol": 5.12, "rev-vdW-DF2": 4.53, "HSE06+D3(BJ)": 4.0}, "in_r²SCAN+rVV10": {"each_atom's_nearest_in_the_slab_ang": ["N 1.93, N 2.05"], "heights_over_the_clean_slab's_highest_atom_but_H_ang": [0.16], "largest_move_of_a_slab_atom_but_H_ang": 0.37, "bader_charge_e": 0.79, "atoms'_Hirshfeld_moments_muB": [2.0], "moment_of_the_cell_muB": 1.0, "highest_filled_and_lowest_empty_level_on_the_mesh_from_the_vacuum_eV": [-5.47, -3.9]}}, "free_atom's_unpaired_electrons": {"r²SCAN+rVV10": 3.0, "PBEsol": 3.0, "rev-vdW-DF2": 3.0, "HSE06+D3(BJ)": 3.0}, "bulk_metal_cohesive_energy_eV": {"r²SCAN+rVV10": 4.89, "PBEsol": 5.82, "rev-vdW-DF2": 5.17}, "fcc_Co_over_the_hcp_that_is_the_reference_eV": {"r²SCAN+rVV10": -0.04, "PBEsol": 0.02, "rev-vdW-DF2": 0.02}, "clean_slab_in_r²SCAN+rVV10": {"band_edges_from_the_vacuum_on_a_3x3_mesh_through_Gamma_eV": [-6.19, -3.34]}, "other_runs": "Those of the lone adatom, the clean slab and the other references are in this pair's record of two atoms, and each smaller cluster's in its own.", "notes_on_the_results": {"doubts": ["An atom of the heaped cluster lies 1.0 Å below the slab's highest atom but H, and so in the surface or a hollow of it.", "The program questioned the state or energy of the flat cluster in HSE06+D3(BJ) (dispersion_reference_change) and the heaped cluster in HSE06+D3(BJ) (dispersion_reference_change)."]}, "run_times": ["relaxations with a learned potential, and not DFT, 5 runs (127 atoms): 1 to 23 s each on one shared H100.", "search for a cluster's structures on the learned potential PET-MAD-S v1.6.0 (127 atoms): 1,073 s on 8 vCPUs (AMD EPYC).", "search for a cluster's structures on the learned potential PET-OMat-S v1.0.0 (127 atoms): 830 s on 8 vCPUs (AMD EPYC).", "r²SCAN+rVV10 points of a first look at a cluster, in the DFT code, 6 runs (127 atoms): 126 to 306 s each on 8 vCPUs (AMD EPYC, Intel Xeon).", "r²SCAN+rVV10 points of a first look at a cluster (first steps chosen on PET-MAD-S v1.6.0, corrected to them), in the DFT code, 6 runs (127 atoms): 139 to 380 s each on 8 vCPUs (AMD EPYC, Intel Xeon).", "r²SCAN+rVV10 points of a first look at a cluster (first steps chosen on PET-OMat-S v1.0.0, corrected to them), in the DFT code, 5 runs (127 atoms): 140 to 176 s each on 8 vCPUs (AMD EPYC).", "r²SCAN+rVV10 points that relax a cluster (first steps chosen on PET-MAD-S v1.6.0, corrected to them), in the DFT code, 2 runs (127 atoms): 235 to 1,076 s each on 8 vCPUs (AMD EPYC, AMD EPYC 9755).", "r²SCAN+rVV10 points that relax a cluster (first steps chosen on PET-OMat-S v1.0.0, corrected to them), in the DFT code, 2 runs (127 atoms): 193 to 223 s each on 8 vCPUs (AMD EPYC).", "r²SCAN+rVV10 points that relax a cluster, in the DFT code (127 atoms): 178 s on 8 vCPUs (AMD EPYC).", "r²SCAN+rVV10 points that relax a cluster, with the search for lower states (first steps chosen on PET-MAD-S v1.6.0, corrected to them), in the DFT code (127 atoms): 2,116 s on 16 vCPUs (AMD EPYC 9755).", "r²SCAN+rVV10 points that relax a cluster, with the search for lower states (first steps chosen on PET-OMat-S v1.0.0, corrected to them), in the DFT code (127 atoms): 740 s on 16 vCPUs (AMD EPYC).", "r²SCAN+rVV10 points that relax a cluster, with the search for lower states, in the DFT code (127 atoms): 1,205 s on 16 vCPUs (Intel Xeon).", "PBEsol points that relax a cluster, with the search for lower states (first steps chosen on PET-MAD-S v1.6.0, corrected to them), in the DFT code (127 atoms): 1,694 s on 16 vCPUs (Intel Xeon).", "rev-vdW-DF2 points that relax a cluster, with the search for lower states (first steps chosen on PET-MAD-S v1.6.0, corrected to them), in the DFT code (127 atoms): 869 s on 16 vCPUs (AMD EPYC).", "HSE06+D3(BJ) single point of a cluster on its slab, with the search for lower states, in the DFT code, 2 runs (127 atoms): 6,427 to 9,234 s each on 32 vCPUs (AMD EPYC 9755, Intel Xeon).", "r²SCAN+rVV10 single points of a cluster lifted off its slab, with the search for lower states, in the DFT code, 2 runs (4 atoms): 1,073 to 1,171 s each on 8 vCPUs (AMD EPYC 9755).", "PBEsol points that relax a cluster, with the search for lower states (first steps chosen on PET-OMat-S v1.0.0, corrected to them), in the DFT code (127 atoms): 1,517 s on 16 vCPUs (Intel Xeon).", "rev-vdW-DF2 points that relax a cluster, with the search for lower states (first steps chosen on PET-OMat-S v1.0.0, corrected to them), in the DFT code (127 atoms): 695 s on 16 vCPUs (Intel Xeon)."]}